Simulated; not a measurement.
{"formula": "UTiO5", "space_group": "C2/c", "property": "effective masses", "method": {"name": "r²SCAN without spin–orbit coupling or phonons, as the bare bands' conductivity masses, averaged over each edge's carriers at 300 K", "program": "The DFT code and BoltzTraP2 26.3.1"}, "notes": ["A carrier's mass is the harmonic mean over directions.", "The distance to the next band is the least at one k-point, among the states within 0.1 eV of the edge.", "Values are capped at 50 mₑ. A heavier mass is only rough, and the interpolation's noise can make it far too light.", "In reality an actinide's 5f bands are much changed by spin–orbit coupling and by correlation, which are left out, so the figures for any edge that is made of them are only a rough guide.", "Coordinates of k are in the reciprocal axes of the conventional cell.", "The remaining notes are on the crystal's structure and ground state.", "Where empty 5f levels set the gap, that in r²SCAN can be far narrower than a hybrid functional's, and we haven't tested it against measurement.", "With spin–orbit coupling a gap in r²SCAN is usually too narrow, so it needn't be nearer the real one than the gap without."], "caution": "Some of these results are doubtful; see the notes after them.", "values": {"electron_mass_mₑ": 11, "electron_masses_by_direction_mₑ": {"along c": 7.1, "along b": 7.2, "normal to the bc plane": "over 50"}, "electron_density_of_states_mass_mₑ": 19, "effective_density_of_conduction_states_at_300_K_per_cm3": 2.1e+21, "conduction_bottom_at": "zone-boundary point k = (0.5, 0.5, 0)", "distance_to_the_next_conduction_band_eV": 0.0, "hole_mass_mₑ": 1.8, "hole_masses_by_direction_mₑ": {"normal to the bc plane": 0.7, "along b": 9.4, "along c": 12}, "hole_density_of_states_mass_mₑ": 6.2, "effective_density_of_valence_states_at_300_K_per_cm3": 3.9e+20, "valence_top_at": "near k = (0.89, 0, −0.78)", "distance_to_the_next_valence_band_eV": 0.1}, "structure": {"cell": {"a": 8.607, "b": 6.317, "c": 7.375, "beta": 114.97}, "sites": [["U", "4e", 0, 0.4532, 0.25], ["Ti", "4a", 0, 0, 0], ["O", "4e", 0, 0.077, 0.25], ["O", "8f", 0.013, 0.2992, 0.9667], ["O", "8f", 0.2408, 0.4636, 0.3666]], "relaxed_in": "r²SCAN", "starting_structure": "a guess, made by putting other elements into another crystal's structure, and relaxing or resizing it with learned potentials"}, "ground_state": {"method": "r²SCAN", "program": "dft", "energy_above_hull_meV_per_atom": 0, "magnetic_order": "none"}, "notes_on_the_results": {"notes": ["Electrons, whose edge lies at the zone-boundary point k = (0.5, 0.5, 0): 7.09 mₑ along c, 7.23 along b and 300 normal to the bc plane, with a harmonic mean of 10.6. Their density-of-states mass, with all bands and valleys, is 18.9 mₑ. At the edge's own wavevector, the next band lies 0.04 eV higher. Among the states within 0.1 eV of the edge, that vertical distance falls to zero.", "HSE06 puts the conduction bottom at Γ, so the electrons' masses may differ from these.", "HSE06 puts the valence top at zone-boundary point k = (1, 0, 0), so the holes' masses may differ from these."], "on_the_method": {"known_error": "We have no test on bands as narrow as its electrons', whose masses depend strongly on the functional, and whose real carriers often hop as small polarons."}}, "run_times": {"this_property": ["r²SCAN single point with band energies, 5 runs (14 atoms, 63 k-points): from 8 s (bands at 84 k-points) to 38 s (bands at 320 k-points) on 16 vCPUs (Intel Xeon), summing to 89 s.", "r²SCAN single point with band energies (14 atoms, 63 k-points, bands at 2 k-points): 13 s on 4 vCPUs (Intel Xeon).", "BoltzTraP2, band interpolation and Boltzmann transport (14 atoms, 10 bands, 599 irreducible k-points): 16 s on 4 vCPUs (AMD EPYC).", "Together these used 26 vCPU-minutes."]}}